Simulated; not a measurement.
{"property": "wetting of a surface by a metal: the energies of its first pseudomorphic layers", "metal": "Re", "substrate": "monolayer WS₂", "series": ["Whole layers on monolayer WS₂, by the metal", "Whole layers of Re, by the substrate"], "slab": "It's one free-standing layer. Its cell has 3 atoms.", "method": "Plane-wave PAW DFT, with a dipole correction, a 15×15 k-mesh and 0.15 eV of Gaussian smearing, from which the energies are extrapolated to none. r²SCAN+rVV10 (cutoff 450 eV) chose the structures. PBEsol (420 eV) and rev-vdW-DF2 (420 eV) relaxed those again wherever they give a value, with no wider search. Each of these has its own lattice constant. In the DFT code each final energy had a search for lower electronic states with collinear spins, which doesn't try every magnetic order. There is no spin–orbit, zero-point or thermal term, and no vibrations were calculated. The free atom is in each method's lowest state, which needn't be the real atom's.", "search": "Each layer has one atom in the face's smallest cell. It was relaxed from several symmetric places on each of the lowest stacks so far. Each method then relaxed the best again from a shifted start with no symmetry, while the other places may be saddles. Structures in which the metal tears the sheet weren't searched for, and can lie lower. The face's smallest cell allows nothing with a longer period, such as a slightly denser or looser layer, a dislocation, a ripple, or an alloy or antiferromagnetic order within a layer, any of which could lie lower. The clean face is unreconstructed too, which favours wetting where the real one reconstructs.", "definitions": "A layer's energy is the best stack's with it less the best without it, for each atom, over the unstrained bulk metal. If the first is negative, a whole layer is lower than large islands on this bare surface, so the metal wets it in equilibrium. If it's positive, this pseudomorphic layer alone doesn't wet.", "known_errors": "This method missed our own mark against measurements. In r²SCAN+rVV10 the first layer's sign gave the observed growth in 29 of 35 pairs, and wrongly said 'wets' in 1 and 'does not wet' in 5, while guessing that metals alone are wetted gets 29. Most of the latter misses are cobalt's. Real growth needn't be in equilibrium, and no nitride or carbide was among those pairs. On twelve of their own faces, metals' layers, which should be zero, were within 0.04 eV of it (about 1% of their cohesive energies). The smallest cell can hold a layer that isn't stable. ", "layers'_energies_over_the_bulk_metal_eV": {"layer 1": {"r²SCAN+rVV10": 4.02, "PBEsol": 3.74, "rev-vdW-DF2": 3.84}, "layer 2": {"r²SCAN+rVV10": -0.45, "PBEsol": -0.29, "rev-vdW-DF2": -0.5}, "layer 3": {"r²SCAN+rVV10": 1.01, "PBEsol": 0.93, "rev-vdW-DF2": 0.92}}, "agreement_on_the_sign": {"layer 1": "all 3 methods agree", "layer 2": "all 3 methods agree", "layer 3": "all 3 methods agree"}, "first_layer's_change_of_the_surface_energy_J_per_m2": {"r²SCAN+rVV10": 7.41, "PBEsol": 6.99, "rev-vdW-DF2": 7.06}, "first_layer's_binding_against_free_atoms_eV": {"r²SCAN+rVV10": 3.94, "PBEsol": 5.04, "rev-vdW-DF2": 4.24}, "free_atom's_unpaired_electrons": {"r²SCAN+rVV10": 5.0, "PBEsol": 5.0, "rev-vdW-DF2": 5.0}, "bulk_metal_cohesive_energy_eV": {"r²SCAN+rVV10": 7.96, "PBEsol": 8.79, "rev-vdW-DF2": 8.08}, "in_r²SCAN+rVV10": {"surface_cell_ang": [[3.17, 0.0], [1.585, 2.745]], "bulk_metal": "hcp, with a = 2.752 Å and c = 4.453 Å", "principal_strains_of_the_layers_percent": {"against its own hcp (0001)": [15.2, 15.2]}, "clean_slab": {"highest_filled_and_lowest_empty_level_on_the_mesh_from_the_vacuum_eV": [-5.95, -3.98]}, "with 1 layer": {"neighbours_beneath_from_the_first_layer_up": ["3 S at 2.29 Å, and straight above W at a depth of 2.96 Å"], "top_layer's_other_places_over_this_one_eV": {"1 S at 2.20 Å, and straight above S at a depth of 2.20 Å": 0.26}, "bader_charges_from_the_first_layer_up_e": [0.4], "Hirshfeld_moments_from_the_first_layer_up_muB": [0.0], "top_layer's_d_band_centre_within_-10_to_8_eV_of_the_Fermi_level_eV": -1.13, "work_function_eV": 5.14, "atoms_ang": ["S 1.585 0.915 2.021", "W 0.000 0.000 3.586", "S 1.585 0.915 5.163", "Re 4.755 2.745 6.542"]}, "with 2 layers": {"neighbours_beneath_from_the_first_layer_up": ["1 S at 2.44 Å, and straight above S at a depth of 2.44 Å", "3 Re at 2.43 Å, and straight above W at a depth of 5.62 Å"], "bader_charges_from_the_first_layer_up_e": [0.2, -0.04], "Hirshfeld_moments_from_the_first_layer_up_muB": [0.0, 0.0], "top_layer's_d_band_centre_within_-10_to_8_eV_of_the_Fermi_level_eV": -1.29, "work_function_eV": 4.86, "atoms_ang": ["S 1.585 1.649 1.666", "W 0.000 0.734 3.228", "S 1.585 1.648 4.815", "Re 4.755 1.645 7.255", "Re 7.925 3.475 8.850"]}, "with 3 layers": {"neighbours_beneath_from_the_first_layer_up": ["1 S at 2.37 Å, and straight above S at a depth of 2.37 Å", "1 Re at 2.49 Å and 2 Re at 2.69 Å", "2 Re at 2.48 Å and 1 Re at 2.74 Å, and straight above W at a depth of 7.61 Å"], "bader_charges_from_the_first_layer_up_e": [0.02, 0.3, -0.17], "Hirshfeld_moments_from_the_first_layer_up_muB": [0.0, 0.0, 0.0], "top_layer's_d_band_centre_within_-10_to_8_eV_of_the_Fermi_level_eV": -0.68, "work_function_eV": 4.52, "atoms_ang": ["S 1.764 1.022 2.022", "W 0.179 0.106 3.578", "S 1.767 1.023 5.157", "Re 1.701 0.983 7.531", "Re 3.128 1.806 9.402", "Re 4.924 2.843 11.191"]}}, "run_times": ["r²SCAN+rVV10 scan of a sheet's lattice constant in the DFT code (3 atoms): 13 s on 8 vCPUs (AMD EPYC).", "r²SCAN+rVV10 relaxation of a clean slab (3 atoms): 20 s on 16 vCPUs (AMD EPYC).", "r²SCAN+rVV10 relaxation of whole layers, with the search for lower states, in the DFT code, 19 runs (4 to 6 atoms): 76 to 339 s each on 8 vCPUs (AMD EPYC, Intel Xeon).", "r²SCAN+rVV10 relaxation of whole layers from a shifted start, with no symmetry, in the DFT code, 3 runs (4 to 6 atoms): 22 to 24 s each on 8 vCPUs (AMD EPYC).", "PBEsol scan of a sheet's lattice constant in the DFT code (3 atoms): 12 s on 8 vCPUs (AMD EPYC).", "PBEsol relaxation of a clean slab (3 atoms): 4 s on 16 vCPUs (AMD EPYC).", "PBEsol relaxation of whole layers, with the search for lower states, in the DFT code, 3 runs (4 to 6 atoms): 34 to 53 s each on 8 vCPUs (AMD EPYC).", "PBEsol relaxation of whole layers from a shifted start, with no symmetry, in the DFT code, 3 runs (4 to 6 atoms): 13 to 22 s each on 8 vCPUs (AMD EPYC).", "rev-vdW-DF2 scan of a sheet's lattice constant in the DFT code (3 atoms): 23 s on 8 vCPUs (AMD EPYC).", "rev-vdW-DF2 relaxation of a clean slab (3 atoms): 4 s on 16 vCPUs (AMD EPYC).", "rev-vdW-DF2 relaxation of whole layers, with the search for lower states, in the DFT code, 3 runs (4 to 6 atoms): 50 to 55 s each on 8 vCPUs (AMD EPYC).", "rev-vdW-DF2 relaxation of whole layers from a shifted start, with no symmetry, in the DFT code, 3 runs (4 to 6 atoms): 17 to 28 s each on 8 vCPUs (AMD EPYC).", "r²SCAN+rVV10 single point of a clean slab, with the search for lower states, in the DFT code (3 atoms): 15 s on 16 vCPUs (AMD EPYC).", "r²SCAN+rVV10 states of a free atom in the DFT code (1 atoms): 34 s on 8 vCPUs (AMD EPYC).", "r²SCAN+rVV10 relaxation of a bulk metal in the DFT code (2 atoms): 15 s on 8 vCPUs (AMD EPYC).", "PBEsol single point of a clean slab, with the search for lower states, in the DFT code (3 atoms): 9 s on 16 vCPUs (AMD EPYC).", "PBEsol states of a free atom in the DFT code (1 atoms): 11 s on 8 vCPUs (AMD EPYC).", "PBEsol relaxation of a bulk metal in the DFT code (2 atoms): 9 s on 8 vCPUs (AMD EPYC).", "rev-vdW-DF2 single point of a clean slab, with the search for lower states, in the DFT code (3 atoms): 11 s on 16 vCPUs (AMD EPYC).", "rev-vdW-DF2 states of a free atom in the DFT code (1 atoms): 17 s on 8 vCPUs (AMD EPYC).", "rev-vdW-DF2 relaxation of a bulk metal in the DFT code (2 atoms): 11 s on 8 vCPUs (AMD EPYC)."]}